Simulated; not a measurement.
{"formula": "Tb7IrBr12", "space_group": "R-3", "property": "Bader charges", "method": {"name": "r²SCAN+rVV10, with Bader's analysis of the density", "program": "our DFT code", "known_error": "In our tests on ten compounds of lanthanides with 4f in the core, our DFT code's charge on the lanthanide was 0.03 to 0.08 e higher than VASP's, and no other element's differed by more."}, "notes": ["Sites are numbered by element in the order of the structure's list, and are given only where an element's atoms differ by 0.05 e or more.", "A Bader charge is not an oxidation state: in a salt it's usually smaller, and in an alloy it also counts how the atoms share the space.", "Our own script averages the atoms' charges, and gives any maximum of the density on a bond between two like atoms of a non-metal or metalloid to those atoms.", "The values leave out spin–orbit coupling.", "The remaining notes are on the crystal's structure and ground state.", "Tb is calculated as trivalent, with its 4f electrons held in the core, so their moment and levels are left out. Its PAW file is pslibrary's, regenerated with an added f projector that was set by agreement with VASP."], "caution": "The crystal's structure or ground state is in some doubt; see the notes after the results.", "values": {"mean_charges_e": {"Tb": 1.72, "Ir": -3.16, "Br": -0.74}, "charges_of_unlike_sites_e": {"Tb1": 1.96, "Tb2": 1.68}, "mean_basin_volumes_Å3": {"Tb": 17.9, "Ir": 36.7, "Br": 38.1}}, "structure": {"cell": {"a": 14.605, "c": 10.137}, "sites": [["Tb", "3a", 0, 0, 0], ["Tb", "18f", 0.0455, 0.1678, 0.3515], ["Ir", "3b", 0, 0, 0.5], ["Br", "18f", 0.0187, 0.5877, 0.1611], ["Br", "18f", 0.0489, 0.1781, 0.8427]], "relaxed_in": "r²SCAN+rVV10", "starting_structure": "a guess, made by putting other elements into another crystal's structure, and relaxing or resizing it with learned potentials"}, "ground_state": {"method": "r²SCAN+rVV10", "program": "our DFT code", "energy_above_hull_meV_per_atom": 4, "magnetic_order_without_4f_moments": "none"}, "notes_on_the_results": {"notes": ["The remaining notes are on the crystal's structure and ground state.", "A further run in VASP shows that spin–orbit coupling may open, close or invert a gap in the ground state.", "In r²SCAN+rVV10, a gap as narrow as this crystal's is often half the real one, or less."]}, "run_times": {"this_property": ["Our DFT code, r²SCAN+rVV10 single point with Bader charges (20 atoms, 4×4×4 k-mesh): 23 s on 16 vCPUs (Intel Xeon)."]}}